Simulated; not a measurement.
{"property": "nucleation of a metal on a surface: a small cluster, flat against heaped", "metal": "Al", "atoms": 3, "substrate": "bare WC(0001), ending in W", "series": ["Al clusters on bare WC(0001), ending in W, by the number of atoms", "Clusters of 3 atoms on bare WC(0001), ending in W, by the metal", "Clusters of 3 Al atoms, by the substrate"], "slab": "The slab was cut from the bulk crystal, with 7 atomic layers, and W outermost on both sides. The lowest 3 are held at the bulk's places. Its cell has 84 atoms.", "method": "Plane-wave PAW DFT, with a dipole correction, a 3×3 k-mesh and 0.15 eV of Gaussian smearing, from which the energies are extrapolated to none. r²SCAN+rVV10 (cutoff 450 eV) chose the structures. RPBE (420 eV) and PBEsol (420 eV) relaxed those again wherever they give a value, with no wider search. All are on r²SCAN+rVV10's lattice. In the DFT code each final energy had a search for lower electronic states with collinear spins, which doesn't try every magnetic order. There is no spin–orbit, zero-point or thermal term, and no vibrations were calculated. The free atom is in each method's lowest state, which needn't be the real atom's.", "search": "The learned potentials PET-MAD-S v1.6.0 and PET-OMat-S v1.0.0 (with D3) and a third one relaxed 370 random, grown and altered starts, and any that split or came within 4.3 Å of its periodic image was dropped. r²SCAN+rVV10 at 450 eV on a 2×2 k-mesh shifted off Γ began to relax 9 of their low structures, and went on with 2, of which 2 had the full settings. A potential also chose some of the relaxations' steps, but every structure here ends on DFT's own forces (at most 0.06 eV/Å, or 0.08 in the other relaxed methods). PBEsol's values for the lone adatom are from another structure, which another search had chosen, and which is 0.10 eV lower in that method. RPBE's values for the lone adatom are from another structure, which another search had chosen, and which is 0.11 eV lower in that method. The lone adatom was relaxed from a structure that another search had found.", "definitions": "A cluster is heaped if an atom sits on top of others, or stands over 1.2 Å above one and clearly further from the slab, so an upright one counts. Any other is called flat, and can be tilted, puckered or even three-dimensional. Either may be a saddle. One under which a bond of the slab has parted counts apart, as reacted. Reactions, alloying and defects weren't searched for. But for their difference, the energies are of the lower of flat and heaped, and a positive binding is a gain.", "known_errors": "This method missed our own marks against measurements. In r²SCAN+rVV10, dimers' binding on metals had a median error of 47% (0.09 eV; always guessing the measured median gives 34%), too strong in 6 of 14, with the right sign in 10 of 11 changes over 0.1 eV. Lone atoms' binding, nearly all on metals, had a median error of 26% (0.53 eV; always guessing the measured median gives 15%), too strong in 21 of 26, with the right sign in 48 of 62 changes over 0.1 eV. Whether the flat cluster of six is the lower gave the observed wetting in 50 of 59 pairs, and wrongly said 'wets' in 9 and 'does not wet' in 0, while guessing that metals alone are wetted gets 50. No nitride, silica or passivated face was among these. A search of twice the effort from another seed, on 25 random pairs of this sort, ended over 0.1 eV lower for 8 of 129 structures and as much higher for 1 (by at most 1.2 eV, or 11% of that one's binding against free atoms). It found 6 forms that the first hadn't, and missed 3. With a denser mesh (and a metal one layer thicker) or a wider sheet, the binding per atom of 12 clusters of four against free atoms moved by at most 0.09 eV (2%). Heaped less flat moved by at most 0.11 eV (10% of its mean size), but for one case whose new search missed the lowest heap, by 2.0 eV.", "energies_eV": {"binding per atom, against lone adatoms": {"r²SCAN+rVV10": 0.82, "RPBE": 0.78, "PBEsol": 0.87}, "binding of the last atom, against a lone adatom": {"r²SCAN+rVV10": 1.57, "RPBE": 1.49, "PBEsol": 1.65}, "energy per atom over the bulk metal": {"r²SCAN+rVV10": -0.54, "RPBE": -0.4, "PBEsol": -0.49}, "binding per atom, against free atoms": {"r²SCAN+rVV10": 4.28, "RPBE": 3.56, "PBEsol": 4.3}}, "agreement_on_the_sign": {"binding per atom, against lone adatoms": "all 3 methods agree"}, "forms_not_found": {"heaped": "The potentials' search gave no heaped structure, so DFT tried none."}, "structures_in_r²SCAN+rVV10": {"surface_cell_ang": [[10.07, 0.0], [-5.04, 8.72]], "flat": {"shape": "planar", "raised_atoms": 0, "distances_between_neighbours_ang": [2.59, 2.68, 2.69], "each_atom's_nearest_in_the_slab_ang": ["W 2.71, W 2.71, W 2.74", "W 2.64, W 2.69, W 2.88", "W 2.64, W 2.70, W 2.87"], "heights_over_the_clean_slab's_highest_atom_but_H_ang": [2.14, 2.15, 2.15], "largest_move_of_a_slab_atom_but_H_ang": 0.07, "bader_charge_e": 1.34, "atoms'_Hirshfeld_moments_muB": [0.3, 0.0, 0.1], "moment_of_the_cell_muB": 1.0, "work_function_eV": 4.34, "binding_within_the_cluster_lifted_off_and_frozen_eV": 4.1, "binding_of_that_frozen_cluster_to_the_slab_eV": 8.73, "distance_to_its_periodic_image_ang": 7.8, "atoms_from_its_middle_ang": ["Al 0.78 1.36 -0.01", "Al -1.51 -0.03 0.00", "Al 0.73 -1.33 0.00"], "nearest_slab_atoms_ang": ["W 1.68 -0.08 -2.12", "W -0.92 1.42 -2.12", "W -0.92 -1.59 -2.11", "W 1.65 2.87 -2.12", "W 1.64 -3.02 -2.13", "W -3.45 -0.08 -2.13"]}}, "lone_adatom": {"binding_against_the_free_atom_eV": {"r²SCAN+rVV10": 3.46, "RPBE": 2.78, "PBEsol": 3.44}, "in_r²SCAN+rVV10": {"each_atom's_nearest_in_the_slab_ang": ["W 2.60, W 2.60"], "heights_over_the_clean_slab's_highest_atom_but_H_ang": [2.1], "largest_move_of_a_slab_atom_but_H_ang": 0.07, "bader_charge_e": 0.61, "atoms'_Hirshfeld_moments_muB": [0.8], "moment_of_the_cell_muB": 2.0, "work_function_eV": 4.75}}, "free_atom's_unpaired_electrons": {"r²SCAN+rVV10": 1.0, "RPBE": 1.0, "PBEsol": 1.0}, "bulk_metal_cohesive_energy_eV": {"r²SCAN+rVV10": 3.74, "RPBE": 3.16, "PBEsol": 3.81}, "clean_slab_in_r²SCAN+rVV10": {"work_function_eV": 5.18}, "other_runs": "Those of the lone adatom, the clean slab and the other references are in this pair's record of two atoms, and each smaller cluster's in its own.", "run_times": ["relaxations with a learned potential, and not DFT, 3 runs (87 atoms): 1 to 11 s each on one shared H100.", "search for a cluster's structures on the learned potential PET-MAD-S v1.6.0 (87 atoms): 401 s on 8 vCPUs (Intel Xeon).", "search for a cluster's structures on the learned potential PET-OMat-S v1.0.0 (87 atoms): 302 s on 8 vCPUs (Intel Xeon).", "r²SCAN+rVV10 points of a first look at a cluster, in the DFT code, 4 runs (87 atoms): 56 to 93 s each on 8 vCPUs (AMD EPYC, AMD EPYC 9755, Intel Xeon).", "r²SCAN+rVV10 points of a first look at a cluster (first steps chosen on PET-MAD-S v1.6.0, corrected to them), in the DFT code, 3 runs (87 atoms): 83 to 261 s each on 8 vCPUs (Intel Xeon).", "r²SCAN+rVV10 points of a first look at a cluster (first steps chosen on PET-OMat-S v1.0.0, corrected to them), in the DFT code, 2 runs (87 atoms): 69 to 70 s each on 8 vCPUs (AMD EPYC, AMD EPYC 9755).", "r²SCAN+rVV10 points that relax a cluster, with the search for lower states, in the DFT code (87 atoms): 1,324 s on 16 vCPUs (Intel Xeon).", "r²SCAN+rVV10 points that relax a cluster, with the search for lower states (first steps chosen on PET-MAD-S v1.6.0, corrected to them), in the DFT code (87 atoms): 1,704 s on 16 vCPUs (Intel Xeon 6975P-C).", "RPBE points that relax a cluster, with the search for lower states (first steps chosen on PET-MAD-S v1.6.0, corrected to them), in the DFT code (87 atoms): 251 s on 16 vCPUs (AMD EPYC).", "PBEsol points that relax a cluster, with the search for lower states (first steps chosen on PET-MAD-S v1.6.0, corrected to them), in the DFT code (87 atoms): 638 s on 16 vCPUs (Intel Xeon).", "r²SCAN+rVV10 single points of a cluster lifted off its slab, with the search for lower states, in the DFT code (3 atoms): 107 s on 8 vCPUs (Intel Xeon)."]}